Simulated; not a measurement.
{"title": "Ordered monolayers of R–COOH (R = 11-hydroxyundecyl) on bare Ir(111)", "method": "Plane-wave PAW DFT in VASP 6.6.1, at 0 K with no vibrations. rev-vdW-DF2 relaxed the structures, and r²SCAN+rVV10, optB88-vdW and BEEF-vdW are single points on those. The three vdW-DFs use VASP's recommended PAW datasets at 500 eV, and r²SCAN+rVV10 harder ones at 600 eV. The single points have real-space projectors, a dipole correction and on a metal a finer mesh of k-points than the relaxations. Smearing is Gaussian, of 0.15 eV on a metal and otherwise 0.03, and energies are extrapolated to none. At each density, rigid molecules with extended chains were packed from random starts, the learned potential PET-MAD-S with D3 relaxed and varied the best of those, and DFT relaxed the lowest few. The free molecule is the lowest of up to four conformers, with its chain extended.", "known_errors": "This kind of calculation missed our marks against measured monolayers, each of which was compared at its measured density, or else at the one with the lowest energy per molecule. For 33 layers the change of work function was off by 0.5 to 0.6 eV (69 to 87%, by the functional), mostly too negative, which is about as poor as guessing one value. Only 8 of those were measured from a clean face, and there rev-vdW-DF2 was off by 0.4 eV (56%). The tilts of 22 were off by 23° (109%), mostly too large. The thicknesses of 13 were off by 18%, and the densities of 18 by 19%, both mostly too small. The energies are unchecked. A second, harder search of 55 random layers found a packing over 0.1 eV lower for 3 of them, by up to 0.3 eV (16%). It moved their changes of work function, which depend strongly on the packing, by about 0.14 eV (12%) on average, and by up to 1.6 eV. Finer k-points moved 16 layers' energies by at most 0.02 eV (0.3% on average). The layer is a perfect crystal with at most three molecules in its cell, on a flat face. So small a cell can space the heads unevenly, which overstates a layer's crowding. A real layer has disordered chains, domains and pinholes, and may rebuild the face, as thiolates do on Cu, Ag and Au by binding adatoms. The search started from the stated form of the head, with acidic protons free to move, so another form may be lower. No barrier to forming the layer, or to its falling apart, was calculated. The energies leave out the entropy that a gas loses on binding, and any solvent, so they don't by themselves say which density forms. ", "face": {"name": "bare Ir(111)", "made": "The slab was cut from the bulk crystal, with 4 atomic layers. The lowest 2 are held at the bulk's places. It keeps the lattice constants of r²SCAN+rVV10, and was relaxed again in each layer's own cell."}, "molecule": {"formula": "C₁₂H₂₄O₃", "smiles": "OC(=O)CCCCCCCCCCCO", "R": "11-hydroxyundecyl"}, "equation": "R–COOH → RCOO* + ½ H₂", "notation": "* marks what is on the face, and a negative energy is downhill from the clean face and the gas. A tilt is from the face's normal, and the thickness runs from the clean face's highest atom to each molecule's highest, both other than H, and is averaged over the cell's molecules. The change of work function is that of the vacuum level over the face, against that under the slab.", "layers": [{"molecules_per_nm²": 5.24, "area_per_molecule_Å²": 19.1, "molecules_in_the_cell": 1, "k_points": "10×10", "energy_of_the_equation_per_molecule_eV": {"rev-vdW-DF2": -1.61, "r²SCAN+rVV10": -1.81, "optB88-vdW": -2.08}, "energy_per_area_in_rev-vdW-DF2_eV_per_nm²": -8.5, "change_of_work_function_eV": {"rev-vdW-DF2": -1.97, "r²SCAN+rVV10": -1.97, "optB88-vdW": -1.9, "BEEF-vdW": -1.77}, "work_function_of_the_clean_slab_eV": {"rev-vdW-DF2": 5.79, "r²SCAN+rVV10": 5.64, "optB88-vdW": 5.77, "BEEF-vdW": 5.72}, "tilt_of_each_tail_degrees": [29], "thickness_Å": 15.9, "gauche_bonds_within_the_cell's_tails": 0, "each_molecule's_bonds_to_the_face_Å": ["O–Ir 2.10, O–Ir 2.13"], "packings_relaxed_with_the_potential": 57, "DFT's_other_packings_above_it_eV_per_molecule": [0.0, 0.01]}, {"molecules_per_nm²": 4.49, "area_per_molecule_Å²": 22.3, "molecules_in_the_cell": 2, "k_points": "5×9", "energy_of_the_equation_per_molecule_eV": {"rev-vdW-DF2": -1.69, "r²SCAN+rVV10": -1.89, "optB88-vdW": -2.15}, "energy_per_area_in_rev-vdW-DF2_eV_per_nm²": -7.6, "change_of_work_function_eV": {"rev-vdW-DF2": -2.32, "r²SCAN+rVV10": -2.33, "optB88-vdW": -2.26, "BEEF-vdW": -2.14}, "work_function_of_the_clean_slab_eV": {"rev-vdW-DF2": 5.78, "r²SCAN+rVV10": 5.64, "optB88-vdW": 5.77, "BEEF-vdW": 5.72}, "tilt_of_each_tail_degrees": [40, 42], "thickness_Å": 14.1, "gauche_bonds_within_the_cell's_tails": 0, "each_molecule's_bonds_to_the_face_Å": ["O–Ir 2.12, O–Ir 2.13", "O–Ir 2.09, O–Ir 2.10"], "packings_relaxed_with_the_potential": 80, "DFT's_other_packings_above_it_eV_per_molecule": [0.0, 0.02]}, {"molecules_per_nm²": 3.93, "area_per_molecule_Å²": 25.5, "molecules_in_the_cell": 1, "k_points": "8×9", "energy_of_the_equation_per_molecule_eV": {"rev-vdW-DF2": -1.68, "r²SCAN+rVV10": -1.87, "optB88-vdW": -2.13}, "energy_per_area_in_rev-vdW-DF2_eV_per_nm²": -6.6, "change_of_work_function_eV": {"rev-vdW-DF2": -3.13, "r²SCAN+rVV10": -3.13, "optB88-vdW": -3.07, "BEEF-vdW": -2.95}, "work_function_of_the_clean_slab_eV": {"rev-vdW-DF2": 5.78, "r²SCAN+rVV10": 5.63, "optB88-vdW": 5.77, "BEEF-vdW": 5.71}, "tilt_of_each_tail_degrees": [49], "thickness_Å": 12.6, "gauche_bonds_within_the_cell's_tails": 0, "each_molecule's_bonds_to_the_face_Å": ["O–Ir 2.11, O–Ir 2.11"], "packings_relaxed_with_the_potential": 76, "DFT's_other_packings_above_it_eV_per_molecule": [0.01, 0.01]}], "between_the_densities": {"molecules_per_nm²_with_the_lowest_energy_per_molecule": {"rev-vdW-DF2": 4.49, "r²SCAN+rVV10": 4.49, "optB88-vdW": 4.49, "BEEF-vdW": 4.49}, "one_density_is_within_0.05_eV_of_the_lowest_in_every_method": true, "energy_of_each_added_molecule_eV": {"from 3.93 to 4.49 per nm²": {"rev-vdW-DF2": -1.8, "r²SCAN+rVV10": -2.1, "optB88-vdW": -2.3, "BEEF-vdW": -1.2}, "from 4.49 to 5.24 per nm²": {"rev-vdW-DF2": -1.2, "r²SCAN+rVV10": -1.3, "optB88-vdW": -1.7, "BEEF-vdW": -0.1}}, "note": "An added molecule's energy is a small difference between two layers, which magnifies their errors several times."}, "structure_of_one_layer": {"molecules_per_nm²": 4.49, "cell_Å": [[-9.488, -2.348, 0.0], [0.0, -4.695, 0.0], [0.0, 0.0, 42.0]], "atoms_Å": ["Ir -2.71 -3.13 1.00 held", "Ir -1.36 -3.91 3.21 held", "Ir 0.00 -4.69 5.42", "Ir -8.13 -3.15 7.65", "Ir 0.00 -3.13 1.00 held", "Ir -8.13 -6.26 3.21 held", "Ir -6.77 -2.36 5.46", "Ir -5.42 -3.14 7.68", "Ir -1.36 -0.78 1.00 held", "Ir 0.00 -1.57 3.21 held", "Ir -8.13 -4.69 5.41", "Ir -6.78 -5.48 7.60", "Ir -6.78 -5.48 1.00 held", "Ir -5.42 -1.57 3.21 held", "Ir -4.07 -2.34 5.43", "Ir -2.72 -3.14 7.68", "Ir -8.13 -3.13 1.00 held", "Ir -6.78 -3.91 3.21 held", "Ir -5.42 -4.69 5.42", "Ir -4.08 -5.48 7.58", "Ir -5.42 -3.13 1.00 held", "Ir -4.07 -3.91 3.21 held", "Ir -2.70 -4.69 5.46", "Ir -1.35 -0.79 7.66", "Ir -4.07 -5.48 1.00 held", "Ir -2.71 -1.57 3.21 held", "Ir -1.37 -2.35 5.45", "Ir 0.02 -3.13 7.57", "O -2.94 -3.09 9.80", "C -4.08 -3.04 10.37", "O -5.22 -3.09 9.79", "C -4.12 -2.90 11.88", "C -2.98 -2.07 12.47", "C -3.16 -1.79 13.97", "C -2.04 -0.91 14.56", "C -2.19 -0.57 16.04", "C -1.07 0.35 16.54", "C -1.19 0.76 18.01", "C -0.07 1.69 18.46", "C -0.17 2.13 19.92", "C 0.96 3.07 20.33", "C 0.86 3.54 21.77", "O 1.85 4.54 22.10", "H -5.10 -2.46 12.14", "H -4.12 -3.92 12.31", "H -2.90 -1.12 11.92", "H -2.02 -2.59 12.29", "H -3.21 -2.75 14.53", "H -4.13 -1.29 14.14", "H -1.99 0.03 13.98", "H -1.07 -1.41 14.40", "H -2.22 -1.49 16.64", "H -3.17 -0.07 16.21", "H -1.04 1.26 15.91", "H -0.10 -0.15 16.38", "H -1.20 -0.14 18.65", "H -2.17 1.25 18.18", "H -0.06 2.59 17.81", "H 0.91 1.20 18.29", "H -1.14 2.62 20.10", "H -0.16 1.24 20.57", "H 0.97 3.96 19.67", "H 1.94 2.57 20.18", "H -0.12 4.03 21.94", "H 0.93 2.68 22.46", "H 2.73 4.13 21.99", "O -8.33 -3.12 9.74", "C -9.47 -2.96 10.30", "O -10.61 -3.05 9.75", "C -9.43 -2.60 11.76", "C -8.26 -1.66 12.08", "C -8.31 -1.22 13.54", "C -7.17 -0.28 13.94", "C -7.28 0.15 15.40", "C -6.16 1.07 15.86", "C -6.28 1.47 17.33", "C -5.15 2.39 17.79", "C -5.22 2.75 19.27", "C -4.08 3.69 19.68", "C -4.10 4.02 21.16", "O -3.05 4.98 21.41", "H -10.39 -2.13 12.01", "H -9.35 -3.52 12.36", "H -8.29 -0.78 11.41", "H -7.31 -2.17 11.86", "H -8.30 -2.11 14.20", "H -9.28 -0.72 13.74", "H -7.16 0.61 13.28", "H -6.20 -0.79 13.77", "H -7.30 -0.75 16.05", "H -8.26 0.65 15.56", "H -6.14 1.98 15.23", "H -5.18 0.57 15.69", "H -6.30 0.56 17.95", "H -7.25 1.97 17.49", "H -5.16 3.31 17.18", "H -4.18 1.90 17.58", "H -6.20 3.22 19.50", "H -5.18 1.83 19.88", "H -4.14 4.63 19.11", "H -3.12 3.22 19.44", "H -5.08 4.43 21.46", "H -3.92 3.09 21.75", "H -2.93 5.07 22.38"]}, "run_times": ["rev-vdW-DF2 relaxation of a molecule in VASP, with the learned potential PET-MAD-S choosing the steps, 3 runs (39 atoms): 444 to 536 s each on 32 vCPUs (AMD EPYC).", "single points of a molecule in VASP, in rev-vdW-DF2, optB88-vdW, BEEF-vdW (39 atoms): 585 s on 32 vCPUs (AMD EPYC).", "single points of a molecule in VASP, in r²SCAN+rVV10 (39 atoms): 527 s on 32 vCPUs (AMD EPYC).", "rev-vdW-DF2 relaxation of a molecule in VASP, with the learned potential PET-MAD-S choosing the steps (2 atoms): 160 s on 8 vCPUs (AMD EPYC).", "single points of a molecule in VASP, in rev-vdW-DF2, optB88-vdW, BEEF-vdW (2 atoms): 206 s on 8 vCPUs (AMD EPYC).", "single points of a molecule in VASP, in r²SCAN+rVV10 (2 atoms): 183 s on 8 vCPUs (AMD EPYC).", "search over packings with the learned potential PET-MAD-S and D3, 2 runs (50 to 54 atoms): 351 to 356 s each on 16 vCPUs (AMD EPYC).", "rev-vdW-DF2 relaxation in VASP, with the learned potential PET-MAD-S choosing the steps, 11 runs (12 to 50 atoms): 388 to 4,145 s each on 16 vCPUs (AMD EPYC, Intel Xeon).", "single points in VASP, in rev-vdW-DF2, optB88-vdW, BEEF-vdW, 6 runs (12 to 50 atoms): 1,481 to 3,554 s each on 16 vCPUs (AMD EPYC).", "single points in VASP, in r²SCAN+rVV10, 6 runs (12 to 104 atoms): 1,293 to 7,576 s each on 32 vCPUs (AMD EPYC, Intel Xeon).", "single points in VASP, in rev-vdW-DF2, with spin (50 atoms): 1,252 s on 16 vCPUs (AMD EPYC).", "search over packings with the learned potential PET-MAD-S and D3 (104 atoms): 546 s on 32 vCPUs (Intel Xeon).", "rev-vdW-DF2 relaxation in VASP, with the learned potential PET-MAD-S choosing the steps, 6 runs (54 to 104 atoms): 599 to 8,376 s each on 32 vCPUs (AMD EPYC, Intel Xeon).", "single points in VASP, in rev-vdW-DF2, optB88-vdW, BEEF-vdW, 4 runs (54 to 104 atoms): 1,960 to 5,850 s each on 32 vCPUs (AMD EPYC, Intel Xeon).", "single points in VASP, in rev-vdW-DF2, with spin, 2 runs (54 to 104 atoms): 445 to 1,621 s each on 32 vCPUs (AMD EPYC)."]}